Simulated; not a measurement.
{"subject": "Diffusion of Ti along the Σ5 (001) twist boundary of Rh (fcc)", "series": ["Solutes and the host's own atoms diffusing along the Σ5 (001) twist boundary of Rh (fcc), in which the moving element changes", "Diffusion of Ti along grain boundaries of Rh (fcc), in which the boundary changes", "Diffusion of Ti along the Σ5 (001) twist boundary of metals, in which the host changes"], "method": "Plane-wave PAW r²SCAN, at a cutoff of 450 eV, with no spin–orbit coupling, zero-point energy, tunnelling or entropy. The periodic cell has 150 sites and one defect, 8.5 Å from its images. Its size is fixed, as are the atoms at its second boundary, 13.6 Å away on one side and 15.4 Å on the other side. The perfect crystal's cell has 108 sites, and meshes that are about as dense. A learned potential proposed the defect's forms and the hops between them, some of several atoms at once, within about 4.5 Å of the boundary. An optimiser of ours then relaxed on r²SCAN's forces the forms that might be lowest, and the forms and saddles of the lowest routes, aiming at 0.03 eV/Å, on 5 k-points and with a Gaussian smearing of 0.25 eV. Those runs had no spin. Hops in which atoms pass from site to site in a ring round the cell were left out. Each relaxed hop was traced from end to end, in steps that move no atom by more than about 1 Å, so a short one may have no points but its ends and its top. No frequencies were calculated. Each energy is a single point on 27 k-points, with a search for lower electronic states, extrapolated from a smearing of 0.15 eV. There the program solves a few k-points and interpolates to the rest, and the search's trials take a coarser mesh. The other methods are such single points on r²SCAN's deciding structures, on 27 k-points, scaled to their own volume of Rh: PBEsol (360 eV, lengths × 0.9943) and RPBE (360 eV, lengths × 1.0142). Lengths, charges and moments are r²SCAN's. A route is a chain of hops that carries Ti on without end, at least partly along the named direction, and its migration barrier is its highest point over that defect's lowest form. A guest and its vacancy or extra atom travel together, within about half the cell's width, so routes on which they part are left out. Each activation energy counts from the lowest state in its own cell, so where the boundary binds the mover it can have a higher one than the crystal and still carry more. An activation energy adds the cost of forming that defect from the lowest state of Ti in the same cell, with the host's atoms taken from or given to the perfect crystal.", "known_errors": "In random cases without a gap, a second search, twice as hard and on another potential, changed the easiest direction's value by 0.03 eV on average (2% of the mean value), and by over 0.1 eV in 4 of 32, and the other direction's by 0.02 eV on average (1% of the mean value), and by over 0.1 eV in 3 of 32. In tests, mostly of metals' grain boundaries, a new search in a cell of about twice the area changed the easiest direction's value by 0.15 eV on average (8% of the mean value), and by over 0.1 eV in 7 of 12, and the other direction's by 0.13 eV on average (6% of the mean value), and by over 0.1 eV in 3 of 11. One ordered boundary or interface at 0 K isn't a real one, which is more disordered and has many routes.", "lab_check": "This sort missed its lab check, of activation energies in metals. Differences between guests in one metal were off by 0.41 eV, or 148% of their measured size. Differences between metals' self-diffusion were off by 0.50 eV, or 54% of their measured size. Most guests' measurements are of the triple product, which includes segregation, and were compared with the route's top over the guest in the perfect crystal. The median of three of our higher-energy boundaries stood for a polycrystal. Each was taken in its easiest direction, though a real polycrystal needs the harder ones too.", "clean_boundary": {"method": "r²SCAN", "crystal": "fcc", "sigma": 5, "disorientation_deg": 36.87, "energy_J_m2": 1.203, "excess_volume_A": 0.25, "work_of_separation_J_m2": 4.09, "roomiest_hole_radius_A": 2.0, "roomiest_hole_radius_in_the_bulk_A": 1.9, "repeat_in_coincidence_cells": 1, "found_by": "A search of 1,241 trials on interatomic potentials, ranked by the learned PET-MAD, varied the grains' slide, the boundary's number of atoms and its repeat, at the crystal's composition. r²SCAN relaxed the lowest candidates, and this is the lowest of those that ended soundly, or the simplest that ties with it. Another form lies within 3% of its energy."}, "doubts": ["Some of these results are doubtful; see the notes after them."], "in_the_perfect_crystal": [{"defect": "Ti on a site", "searched": {"PET-MAD": {"starts": 5, "forms": 1}, "r²SCAN": {"forms": 1}}, "forms": [{"form": "A", "Ti": {"neighbours_A": {"Rh": [2.67, 2.67, 2.67, 2.67, 2.67, 2.67, 2.67, 2.68, 2.68, 2.68, 2.68, 2.68]}, "next_atom_beyond_those_A": 3.79, "Voronoi_volume_A3": 13.5, "from_the_nearest_Rh_site_A": 0.0, "Bader_charge_e": 1.55}, "over_the_lowest_form_eV": {"r²SCAN": 0.0}}], "lowest_form_over_the_lowest_state_of_Ti_here_eV": {"r²SCAN": 0.0, "PBEsol": 0.0, "RPBE": 0.0}}, {"defect": "Ti in place of Rh, with one Rh vacancy", "searched": {"PET-MAD": {"starts": 20, "forms": 6, "paths": 15}, "r²SCAN": {"forms": 5, "paths": 3, "further_tops_looked_at": 3}}, "forms": [{"form": "A", "Ti": {"neighbours_A": {"Rh": [2.65, 2.65, 2.65, 2.65, 2.68, 2.68, 2.68, 2.69, 2.7, 2.7, 2.7, 2.74]}, "next_atom_beyond_those_A": 3.75, "Voronoi_volume_A3": 13.6, "from_the_nearest_Rh_site_A": 0.05, "Bader_charge_e": 1.56}, "emptiest_Rh_site_before_it_was_emptied": {"neighbours_A": {"Rh": [2.69, 2.69, 2.69, 2.69, 2.69, 2.69, 2.69, 2.69, 2.69, 2.69, 2.69, 2.69]}, "next_atom_beyond_those_A": 3.8, "Voronoi_volume_A3": 13.7}, "nearest_atom_to_that_site_now_A": 2.64, "Ti_to_that_A": 5.32, "over_the_lowest_form_eV": {"r²SCAN": 0.0}}, {"form": "B", "Ti": {"neighbours_A": {"Rh": [2.67, 2.68, 2.68, 2.68, 2.68, 2.68, 2.68, 2.68, 2.68, 2.68, 2.68, 2.68]}, "next_atom_beyond_those_A": 3.79, "Voronoi_volume_A3": 13.6, "from_the_nearest_Rh_site_A": 0.0, "Bader_charge_e": 1.56}, "emptiest_Rh_site_before_it_was_emptied": {"neighbours_A": {"Rh": [2.69, 2.69, 2.69, 2.69, 2.69, 2.69, 2.69, 2.69, 2.69, 2.69, 2.69, 2.69]}, "next_atom_beyond_those_A": 3.8, "Voronoi_volume_A3": 13.7}, "nearest_atom_to_that_site_now_A": 2.63, "Ti_to_that_A": 7.11, "over_the_lowest_form_eV": {"r²SCAN": 0.05}}, {"form": "C", "Ti": {"neighbours_A": {"Rh": [2.61, 2.62, 2.62, 2.62, 2.67, 2.67, 2.72, 2.72, 2.72, 2.72, 2.76]}, "next_atom_beyond_those_A": 3.69, "Voronoi_volume_A3": 14.6, "from_the_nearest_Rh_site_A": 0.1, "Bader_charge_e": 1.55}, "emptiest_Rh_site_before_it_was_emptied": {"neighbours_A": {"Rh": [2.69, 2.69, 2.69, 2.69, 2.69, 2.69, 2.69, 2.69, 2.69, 2.69, 2.69, 2.69]}, "next_atom_beyond_those_A": 3.8, "Voronoi_volume_A3": 13.7}, "nearest_atom_to_that_site_now_A": 2.59, "Ti_to_that_A": 2.59, "over_the_lowest_form_eV": {"r²SCAN": 0.17}}], "lowest_form_over_the_lowest_state_of_Ti_here_eV": {"r²SCAN": 1.72, "PBEsol": 1.97, "RPBE": 1.62}, "main_hops": [{"hop": 1, "between_forms": ["C", "C"], "atoms_that_move_A": [["Ti", 2.49]], "Ti_at_the_top": {"neighbours_A": {"Rh": [2.4, 2.41, 2.41, 2.41]}, "next_atom_beyond_those_A": 2.93, "Voronoi_volume_A3": 16.9, "Bader_charge_e": 1.55}, "top_over_its_two_ends_eV": {"r²SCAN": [1.1, 1.1]}, "top_over_the_lowest_form_eV": {"r²SCAN": 1.27}}, {"hop": 2, "between_forms": ["C", "C"], "atoms_that_move_A": [["Rh", 2.62]], "Rh_at_the_top": {"neighbours_A": {"Ti": [2.34], "Rh": [2.47, 2.49, 2.57, 2.81, 2.82, 3.02, 3.02]}, "next_atom_beyond_those_A": 3.42, "Voronoi_volume_A3": 17.2, "Bader_charge_e": -0.13}, "top_over_its_two_ends_eV": {"r²SCAN": [1.83, 1.83]}, "top_over_the_lowest_form_eV": {"r²SCAN": 2.0}}], "lowest_route_in_any_direction": {"hops_in_a_repeat": 4, "repeat_A": 2.69, "highest_hop": 2, "migration_barrier_eV": {"r²SCAN": 2.0, "PBEsol": 2.11, "RPBE": 1.84}}}, {"defect": "Ti as an interstitial, or on a site beside an interstitial Rh atom", "not_calculated": "The learned potential put this defect's forms, and any routes that it found, over 1 eV above another's."}], "at_the_boundary": [{"defect": "Ti on a site", "searched": {"PET-MAD": {"starts": 36, "forms": 20}, "r²SCAN": {"forms": 10}}, "forms": [{"form": "A", "Ti": {"height_A": 2.89, "neighbours_A": {"Rh": [2.6, 2.6, 2.61, 2.63, 2.66, 2.68, 2.71, 2.72, 2.72, 2.74, 2.75, 2.75]}, "next_atom_beyond_those_A": 3.73, "Voronoi_volume_A3": 13.6, "from_the_nearest_Rh_site_A": 0.08, "Bader_charge_e": 1.56}, "over_the_lowest_form_eV": {"r²SCAN": 0.0}}], "lowest_form_over_the_lowest_state_of_Ti_here_eV": {"r²SCAN": 0.0, "PBEsol": 0.0, "RPBE": 0.0}}, {"defect": "Ti in place of Rh, with one Rh vacancy", "searched": {"PET-MAD": {"starts": 292, "forms": 395, "paths": 1127}, "r²SCAN": {"forms": 65, "paths": 39, "further_tops_looked_at": 37}}, "forms": [{"form": "A", "Ti": {"height_A": 0.8, "neighbours_A": {"Rh": [2.48, 2.5, 2.53, 2.55, 2.65, 2.74, 2.8, 2.81, 2.82, 3.11]}, "next_atom_beyond_those_A": 3.55, "Voronoi_volume_A3": 15.6, "from_the_nearest_Rh_site_A": 1.35, "Bader_charge_e": 1.55}, "emptiest_Rh_site_before_it_was_emptied": {"height_A": 1.15, "neighbours_A": {"Rh": [2.46, 2.63, 2.64, 2.64, 2.65, 2.66, 2.66, 2.7, 2.72, 2.78]}, "next_atom_beyond_those_A": 3.42, "Voronoi_volume_A3": 14.5}, "nearest_atom_to_that_site_now_A": 1.47, "Ti_to_that_A": 1.47, "over_the_lowest_form_eV": {"r²SCAN": 0.0}}, {"form": "B", "Ti": {"height_A": 0.8, "neighbours_A": {"Rh": [2.48, 2.5, 2.52, 2.55, 2.64, 2.73, 2.8, 2.82, 2.83, 3.1]}, "next_atom_beyond_those_A": 3.54, "Voronoi_volume_A3": 15.5, "from_the_nearest_Rh_site_A": 1.36, "Bader_charge_e": 1.55}, "emptiest_Rh_site_before_it_was_emptied": {"height_A": 1.15, "neighbours_A": {"Rh": [2.46, 2.63, 2.64, 2.64, 2.65, 2.66, 2.66, 2.7, 2.72, 2.78]}, "next_atom_beyond_those_A": 3.43, "Voronoi_volume_A3": 14.5}, "nearest_atom_to_that_site_now_A": 1.45, "Ti_to_that_A": 1.45, "over_the_lowest_form_eV": {"r²SCAN": 0.0}}, {"form": "C", "Ti": {"height_A": 1.07, "neighbours_A": {"Rh": [2.4, 2.6, 2.62, 2.62, 2.64, 2.64, 2.65, 2.67, 2.68, 2.72]}, "next_atom_beyond_those_A": 3.64, "Voronoi_volume_A3": 14.0, "from_the_nearest_Rh_site_A": 0.19, "Bader_charge_e": 1.52}, "emptiest_Rh_site_before_it_was_emptied": {"height_A": 1.15, "neighbours_A": {"Rh": [2.46, 2.63, 2.64, 2.64, 2.65, 2.66, 2.66, 2.7, 2.73, 2.77]}, "next_atom_beyond_those_A": 3.43, "Voronoi_volume_A3": 14.5}, "nearest_atom_to_that_site_now_A": 1.53, "Ti_to_that_A": 3.5, "host_atoms_well_off_their_sites": 1, "over_the_lowest_form_eV": {"r²SCAN": 0.21}}, {"form": "D", "Ti": {"height_A": 1.08, "neighbours_A": {"Rh": [2.39, 2.56, 2.61, 2.65, 2.7, 2.72, 2.73, 2.74, 2.76]}, "next_atom_beyond_those_A": 3.17, "Voronoi_volume_A3": 15.6, "from_the_nearest_Rh_site_A": 0.15, "Bader_charge_e": 1.53}, "emptiest_Rh_site_before_it_was_emptied": {"height_A": 1.15, "neighbours_A": {"Rh": [2.46, 2.63, 2.64, 2.64, 2.65, 2.66, 2.66, 2.7, 2.72, 2.78]}, "next_atom_beyond_those_A": 3.43, "Voronoi_volume_A3": 14.5}, "nearest_atom_to_that_site_now_A": 2.31, "Ti_to_that_A": 2.58, "over_the_lowest_form_eV": {"r²SCAN": 0.33}}, {"form": "E", "Ti": {"height_A": 1.08, "neighbours_A": {"Rh": [2.39, 2.56, 2.61, 2.64, 2.7, 2.73, 2.73, 2.74, 2.77]}, "next_atom_beyond_those_A": 3.17, "Voronoi_volume_A3": 15.7, "from_the_nearest_Rh_site_A": 0.16, "Bader_charge_e": 1.53}, "emptiest_Rh_site_before_it_was_emptied": {"height_A": 1.15, "neighbours_A": {"Rh": [2.46, 2.63, 2.64, 2.64, 2.65, 2.66, 2.66, 2.7, 2.73, 2.78]}, "next_atom_beyond_those_A": 3.42, "Voronoi_volume_A3": 14.5}, "nearest_atom_to_that_site_now_A": 2.31, "Ti_to_that_A": 2.57, "over_the_lowest_form_eV": {"r²SCAN": 0.33}}, {"form": "F", "Ti": {"height_A": 1.08, "neighbours_A": {"Rh": [2.39, 2.56, 2.61, 2.65, 2.7, 2.72, 2.73, 2.74, 2.76]}, "next_atom_beyond_those_A": 3.17, "Voronoi_volume_A3": 15.7, "from_the_nearest_Rh_site_A": 0.16, "Bader_charge_e": 1.53}, "emptiest_Rh_site_before_it_was_emptied": {"height_A": 1.15, "neighbours_A": {"Rh": [2.46, 2.63, 2.64, 2.64, 2.65, 2.66, 2.66, 2.7, 2.72, 2.78]}, "next_atom_beyond_those_A": 3.42, "Voronoi_volume_A3": 14.5}, "nearest_atom_to_that_site_now_A": 2.3, "Ti_to_that_A": 2.58, "over_the_lowest_form_eV": {"r²SCAN": 0.33}}, {"form": "G", "Ti": {"height_A": 1.08, "neighbours_A": {"Rh": [2.38, 2.56, 2.61, 2.64, 2.69, 2.72, 2.74, 2.75, 2.76]}, "next_atom_beyond_those_A": 3.17, "Voronoi_volume_A3": 15.7, "from_the_nearest_Rh_site_A": 0.16, "Bader_charge_e": 1.53}, "emptiest_Rh_site_before_it_was_emptied": {"height_A": 1.14, "neighbours_A": {"Rh": [2.47, 2.63, 2.64, 2.64, 2.65, 2.66, 2.66, 2.7, 2.73, 2.77]}, "next_atom_beyond_those_A": 3.42, "Voronoi_volume_A3": 14.5}, "nearest_atom_to_that_site_now_A": 2.31, "Ti_to_that_A": 2.57, "over_the_lowest_form_eV": {"r²SCAN": 0.34}}, {"form": "H", "Ti": {"height_A": 1.08, "neighbours_A": {"Rh": [2.37, 2.61, 2.63, 2.64, 2.65, 2.65, 2.66, 2.67, 2.68, 2.74]}, "next_atom_beyond_those_A": 3.72, "Voronoi_volume_A3": 14.1, "from_the_nearest_Rh_site_A": 0.08, "Bader_charge_e": 1.51}, "emptiest_Rh_site_before_it_was_emptied": {"height_A": 1.15, "neighbours_A": {"Rh": [2.47, 2.63, 2.64, 2.64, 2.65, 2.66, 2.66, 2.7, 2.72, 2.77]}, "next_atom_beyond_those_A": 3.42, "Voronoi_volume_A3": 14.5}, "nearest_atom_to_that_site_now_A": 2.2, "Ti_to_that_A": 3.39, "over_the_lowest_form_eV": {"r²SCAN": 0.35}}], "lowest_form_over_the_lowest_state_of_Ti_here_eV": {"r²SCAN": 1.24, "PBEsol": 1.32, "RPBE": 1.14}, "main_hops": [{"hop": 1, "between_forms": ["one that isn't listed", "one that isn't listed"], "atoms_that_move_A": [["Rh", 1.96], ["Ti", 1.25], ["Rh", 1.18]], "Ti_at_the_top": {"height_A": 1.02, "neighbours_A": {"Rh": [2.41, 2.53, 2.58, 2.68, 2.7, 2.73, 2.77, 2.82, 2.84, 2.98, 3.01]}, "next_atom_beyond_those_A": 3.49, "Voronoi_volume_A3": 14.8, "Bader_charge_e": 1.53}, "top_over_the_lowest_form_eV": {"r²SCAN": 0.61}}, {"hop": 2, "between_forms": ["one that isn't listed", "one that isn't listed"], "atoms_that_move_A": [["Rh", 2.03], ["Rh", 1.56], ["Rh", 1.31]], "Rh_at_the_top": {"height_A": 0.1, "neighbours_A": {"Rh": [2.59, 2.63, 2.66, 2.72, 2.93, 3.0, 3.15, 3.21], "Ti": [2.79]}, "next_atom_beyond_those_A": 3.38, "Voronoi_volume_A3": 18.1, "Bader_charge_e": -0.09}, "top_over_the_lowest_form_eV": {"r²SCAN": 0.62}}, {"hop": 3, "between_forms": ["D", "E"], "atoms_that_move_A": [["Ti", 2.46]], "Ti_at_the_top": {"height_A": 0.89, "neighbours_A": {"Rh": [2.39, 2.4, 2.49, 2.49]}, "next_atom_beyond_those_A": 2.95, "Voronoi_volume_A3": 17.2, "Bader_charge_e": 1.54}, "top_over_its_two_ends_eV": {"r²SCAN": [0.32, 0.32]}, "top_over_the_lowest_form_eV": {"r²SCAN": 0.65}}, {"hop": 4, "between_forms": ["F", "G"], "atoms_that_move_A": [["Ti", 2.45]], "Ti_at_the_top": {"height_A": 0.89, "neighbours_A": {"Rh": [2.39, 2.4, 2.49, 2.5]}, "next_atom_beyond_those_A": 2.94, "Voronoi_volume_A3": 17.2, "Bader_charge_e": 1.54}, "top_over_its_two_ends_eV": {"r²SCAN": [0.32, 0.32]}, "top_over_the_lowest_form_eV": {"r²SCAN": 0.66}}, {"hop": 5, "between_forms": ["F", "one that isn't listed"], "atoms_that_move_A": [["Rh", 2.04]], "Rh_at_the_top": {"height_A": 0.04, "neighbours_A": {"Rh": [2.62, 2.63, 2.68, 2.92, 2.95, 3.01, 3.02, 3.28], "Ti": [2.63]}, "next_atom_beyond_those_A": 3.32, "Voronoi_volume_A3": 18.1, "Bader_charge_e": -0.12}, "top_over_the_lowest_form_eV": {"r²SCAN": 0.7}}, {"hop": 6, "between_forms": ["one that isn't listed", "D"], "atoms_that_move_A": [["Rh", 2.06], ["Rh", 1.25]], "Rh_at_the_top": {"height_A": 0.04, "neighbours_A": {"Rh": [2.62, 2.62, 2.68, 2.94, 2.95, 3.02, 3.03], "Ti": [2.62]}, "next_atom_beyond_those_A": 3.27, "Voronoi_volume_A3": 18.1, "Bader_charge_e": -0.12}, "top_over_the_lowest_form_eV": {"r²SCAN": 0.71}}, {"hop": 7, "between_forms": ["C", "E"], "atoms_that_move_A": [["Rh", 2.06], ["Rh", 1.27]], "Rh_at_the_top": {"height_A": 0.04, "neighbours_A": {"Rh": [2.61, 2.62, 2.68, 2.93, 2.97, 3.03, 3.04], "Ti": [2.63]}, "next_atom_beyond_those_A": 3.27, "Voronoi_volume_A3": 18.2, "Bader_charge_e": -0.12}, "top_over_its_two_ends_eV": {"r²SCAN": [0.5, 0.38]}, "top_over_the_lowest_form_eV": {"r²SCAN": 0.71}}, {"hop": 8, "between_forms": ["G", "H"], "atoms_that_move_A": [["Rh", 2.04]], "Rh_at_the_top": {"height_A": 0.05, "neighbours_A": {"Rh": [2.62, 2.62, 2.68, 2.94, 2.95, 3.02, 3.04, 3.27], "Ti": [2.63]}, "next_atom_beyond_those_A": 3.32, "Voronoi_volume_A3": 18.1, "Bader_charge_e": -0.12}, "top_over_its_two_ends_eV": {"r²SCAN": [0.39, 0.38]}, "top_over_the_lowest_form_eV": {"r²SCAN": 0.73}}], "lowest_route_along_[310]": {"hops_in_a_repeat": 13, "repeat_A": {"[310]": 6.01, "[-130]": 0.0}, "highest_hop": 7, "migration_barrier_eV": {"r²SCAN": 0.71, "PBEsol": 0.73, "RPBE": 0.64}}, "lowest_route_along_[-130]": {"hops_in_a_repeat": 14, "repeat_A": {"[310]": 0.0, "[-130]": 6.01}, "highest_hop": 8, "migration_barrier_eV": {"r²SCAN": 0.73, "PBEsol": 0.74, "RPBE": 0.65}}}, {"defect": "Ti as an interstitial, or on a site beside an interstitial Rh atom", "searched": {"PET-MAD": {"starts": 260, "forms": 159, "paths": 1441}, "r²SCAN": {"forms": 26, "paths": 9, "further_tops_looked_at": 22}}, "forms": [{"form": "A", "Ti": {"height_A": 3.01, "neighbours_A": {"Rh": [2.58, 2.61, 2.62, 2.65, 2.66, 2.66, 2.66, 2.66, 2.7, 2.71, 2.72, 2.78]}, "next_atom_beyond_those_A": 3.68, "Voronoi_volume_A3": 13.4, "from_the_nearest_Rh_site_A": 0.1, "Bader_charge_e": 1.55}, "Rh_atom_farthest_off_a_site": {"height_A": 0.67, "neighbours_A": {"Rh": [2.52, 2.56, 2.57, 2.64, 2.65, 2.67, 2.68, 2.69, 2.7, 2.75, 2.84]}, "next_atom_beyond_those_A": 3.64, "Voronoi_volume_A3": 13.9, "from_the_nearest_Rh_site_A": 1.25}, "Ti_to_that_A": 3.68, "host_atoms_well_off_their_sites": 6, "over_the_lowest_form_eV": {"r²SCAN": 0.0}}, {"form": "B", "Ti": {"height_A": 0.95, "neighbours_A": {"Rh": [2.28, 2.38, 2.38, 2.54, 2.54, 2.55, 2.55, 2.87, 2.87]}, "next_atom_beyond_those_A": 3.43, "Voronoi_volume_A3": 13.0, "from_the_nearest_Rh_site_A": 1.47, "Bader_charge_e": 1.45}, "host_atoms_well_off_their_sites": 5, "over_the_lowest_form_eV": {"r²SCAN": 0.03}}, {"form": "C", "Ti": {"height_A": 2.84, "neighbours_A": {"Rh": [2.69, 2.69, 2.69, 2.7, 2.77, 2.78, 2.79, 2.79, 2.83, 2.83, 2.83, 2.84]}, "next_atom_beyond_those_A": 3.73, "Voronoi_volume_A3": 15.3, "from_the_nearest_Rh_site_A": 0.16, "Bader_charge_e": 1.57}, "Rh_atom_farthest_off_a_site": {"height_A": 0.67, "neighbours_A": {"Rh": [2.52, 2.55, 2.57, 2.63, 2.65, 2.65, 2.69, 2.7, 2.71, 2.77], "Ti": [2.84]}, "next_atom_beyond_those_A": 3.6, "Voronoi_volume_A3": 13.9, "from_the_nearest_Rh_site_A": 1.23}, "Ti_to_that_A": 2.84, "host_atoms_well_off_their_sites": 6, "over_the_lowest_form_eV": {"r²SCAN": 0.04}}, {"form": "D", "Ti": {"height_A": 0.94, "neighbours_A": {"Rh": [2.28, 2.38, 2.38, 2.54, 2.54, 2.56, 2.56, 2.86, 2.86]}, "next_atom_beyond_those_A": 3.43, "Voronoi_volume_A3": 13.0, "from_the_nearest_Rh_site_A": 1.46, "Bader_charge_e": 1.45}, "host_atoms_well_off_their_sites": 5, "over_the_lowest_form_eV": {"r²SCAN": 0.06}}, {"form": "E", "Ti": {"height_A": 1.03, "neighbours_A": {"Rh": [2.41, 2.55, 2.62, 2.65, 2.65, 2.74, 2.79, 2.8, 2.83, 2.85, 2.88, 3.02]}, "next_atom_beyond_those_A": 3.23, "Voronoi_volume_A3": 14.3, "from_the_nearest_Rh_site_A": 0.33, "Bader_charge_e": 1.54}, "Rh_atom_farthest_off_a_site": {"height_A": 0.69, "neighbours_A": {"Rh": [2.41, 2.47, 2.52, 2.55, 2.55, 2.6, 2.67, 2.72, 2.87, 3.1]}, "next_atom_beyond_those_A": 3.43, "Voronoi_volume_A3": 13.8, "from_the_nearest_Rh_site_A": 1.59}, "Ti_to_that_A": 4.32, "host_atoms_well_off_their_sites": 7, "over_the_lowest_form_eV": {"r²SCAN": 0.5}}], "lowest_form_over_the_lowest_state_of_Ti_here_eV": {"r²SCAN": 1.7, "PBEsol": 1.8, "RPBE": 1.53}, "main_hops": [{"hop": 1, "between_forms": ["one that isn't listed", "one that isn't listed"], "atoms_that_move_A": [["Rh", 1.66], ["Rh", 1.54], ["Rh", 0.94], ["Rh", 0.92]], "Rh_at_the_top": {"height_A": 1.16, "neighbours_A": {"Rh": [2.43, 2.43, 2.45, 2.45, 2.54, 2.54, 2.7, 2.95]}, "next_atom_beyond_those_A": 3.1, "Voronoi_volume_A3": 13.7, "Bader_charge_e": -0.01}, "top_over_the_lowest_form_eV": {"r²SCAN": 0.7}}, {"hop": 2, "between_forms": ["one that isn't listed", "one that isn't listed"], "atoms_that_move_A": [["Rh", 2.75], ["Ti", 2.69], ["Rh", 2.58], ["Rh", 2.05]], "Ti_at_the_top": {"height_A": 0.73, "neighbours_A": {"Rh": [2.36, 2.46, 2.5, 2.51, 2.52, 2.62, 2.62, 2.74, 2.84, 2.85]}, "next_atom_beyond_those_A": 3.19, "Voronoi_volume_A3": 13.4, "Bader_charge_e": 1.48}, "top_over_the_lowest_form_eV": {"r²SCAN": 0.7}}, {"hop": 3, "between_forms": ["one that isn't listed", "E"], "atoms_that_move_A": [["Rh", 1.69], ["Rh", 1.58], ["Ti", 1.25], ["Rh", 1.17]], "Ti_at_the_top": {"height_A": 0.97, "neighbours_A": {"Rh": [2.4, 2.57, 2.62, 2.62, 2.63, 2.69, 2.77, 2.83, 2.91, 2.94, 3.01, 3.03, 3.18]}, "next_atom_beyond_those_A": 3.65, "Voronoi_volume_A3": 14.4, "Bader_charge_e": 1.53}, "top_over_the_lowest_form_eV": {"r²SCAN": 0.74}}, {"hop": 4, "between_forms": ["E", "B"], "atoms_that_move_A": [["Rh", 2.08], ["Rh", 1.74], ["Ti", 1.71], ["Rh", 0.97]], "Ti_at_the_top": {"height_A": 0.99, "neighbours_A": {"Rh": [2.5, 2.53, 2.61, 2.66, 2.75, 2.78, 2.8, 2.83, 2.84, 2.88, 2.88, 3.01, 3.1]}, "next_atom_beyond_those_A": 3.61, "Voronoi_volume_A3": 14.8, "Bader_charge_e": 1.55}, "top_over_its_two_ends_eV": {"r²SCAN": [0.25, 0.72]}, "top_over_the_lowest_form_eV": {"r²SCAN": 0.75}}], "lowest_route_along_[310]": {"hops_in_a_repeat": 9, "repeat_A": {"[310]": 6.01, "[-130]": 6.01}, "highest_hop": 4, "migration_barrier_eV": {"r²SCAN": 0.75, "PBEsol": 0.71, "RPBE": 0.64}}, "lowest_route_along_[-130]": {"hops_in_a_repeat": 9, "repeat_A": {"[310]": 6.01, "[-130]": 6.01}, "highest_hop": 4, "migration_barrier_eV": {"r²SCAN": 0.75, "PBEsol": 0.71, "RPBE": 0.64}}}], "result": {"in the perfect crystal": {"carried_in_r²SCAN_by": "Ti in place of Rh, with one Rh vacancy", "activation_energy_eV": {"r²SCAN": 3.72, "PBEsol": 4.07, "RPBE": 3.46}}, "along [310]": {"carried_in_r²SCAN_by": "Ti in place of Rh, with one Rh vacancy", "activation_energy_eV": {"r²SCAN": 1.95, "PBEsol": 2.05, "RPBE": 1.77}}, "along [-130]": {"carried_in_r²SCAN_by": "Ti in place of Rh, with one Rh vacancy", "activation_energy_eV": {"r²SCAN": 1.97, "PBEsol": 2.06, "RPBE": 1.79}}, "segregation_energy_eV_negative_if_bound": {"r²SCAN": -0.16, "PBEsol": -0.16, "RPBE": -0.14}, "easiest_top_over_the_lowest_state_in_the_perfect_crystal_eV": {"r²SCAN": 1.79, "PBEsol": 1.89, "RPBE": 1.63}, "easiest_direction_less_the_perfect_crystal_eV": {"r²SCAN": -1.77, "PBEsol": -2.03, "RPBE": -1.69}, "agreement": "The methods agree on the sign. In r²SCAN, PBEsol and RPBE the activation energy is lower along the boundary. They span 0.34 eV, or 17% of the largest.", "with_the_segregation_energy_counted": {"about": "That difference plus the segregation energy is the change in the activation energy of the flux of Ti, while it's dilute and in equilibrium with the perfect crystal. A strongly bound one soon fills its sites, and then gains less.", "easiest_direction_less_the_perfect_crystal_eV": {"r²SCAN": -1.93, "PBEsol": -2.18, "RPBE": -1.83}, "agreement": "The methods agree on the sign. In r²SCAN, PBEsol and RPBE that flux has a lower activation energy along the boundary. They span 0.35 eV, or 16% of the largest."}, "log10_rates": {"about": "The common logarithm of (kT/h) exp(−E/kT), per second, with that activation energy as E. The prefactor is assumed, and entropies and correlation are left out, so it may be off by a few powers of ten.", "at_100_C": {"easiest direction": {"r²SCAN": -13.4, "PBEsol": -14.8, "RPBE": -11.0, "spread": 3.8}, "perfect crystal": {"r²SCAN": -37.4, "PBEsol": -42.1, "RPBE": -33.8, "spread": 8.3}}, "at_400_C": {"easiest direction": {"r²SCAN": -1.5, "PBEsol": -2.2, "RPBE": -0.1, "spread": 2.1}, "perfect crystal": {"r²SCAN": -14.7, "PBEsol": -17.3, "RPBE": -12.8, "spread": 4.5}}}}, "structures": {"of": "Ti in place of Rh, with one Rh vacancy, at the boundary, relaxed in r²SCAN", "cell_A": [[6.0093, 6.0093, 0.0], [-6.0093, 6.0093, 0.0], [-1.7949, 2.9904, 29.013]], "boundary_at_z_A": 14.51, "symbols": "Rh Rh Rh Rh Rh Rh Rh Rh Rh Rh Rh Rh Rh Rh Rh Rh Rh Rh Rh Rh Rh Rh Rh Rh Rh Rh Rh Rh Rh Rh Rh Rh Rh Rh Rh Rh Rh Rh Rh Rh Rh Rh Rh Rh Rh Rh Rh Rh Rh Rh Rh Rh Rh Rh Rh Rh Rh Rh Rh Rh Rh Rh Rh Rh Rh Rh Rh Rh Rh Rh Rh Rh Rh Rh Rh Rh Rh Rh Rh Rh Rh Rh Rh Rh Rh Rh Rh Rh Rh Rh Rh Rh Rh Rh Rh Rh Rh Rh Rh Rh Rh Rh Rh Rh Rh Rh Rh Rh Rh Rh Rh Rh Rh Rh Rh Rh Rh Rh Rh Rh Rh Rh Rh Rh Rh Rh Rh Rh Rh Rh Rh Rh Rh Rh Rh Rh Rh Rh Rh Rh Rh Rh Rh Rh Rh Rh Rh Rh Ti", "lowest_form_A": [[1.2, 3.61, 0.05], [4.21, 0.6, 1.85], [1.78, 5.39, 2.1], [0.62, 1.82, 2.1], [5.42, 4.19, 2.1], [2.99, 3.03, 2.1], [1.83, 5.38, 28.81], [4.2, 4.18, 28.82], [0.62, 3.02, 28.82], [2.99, 7.82, 28.82], [1.2, 9.62, 0.05], [4.21, 6.61, 1.85], [1.78, 11.4, 2.1], [0.62, 7.83, 2.1], [5.42, 10.2, 2.1], [2.99, 9.04, 2.1], [1.83, 11.4, 28.81], [4.2, 10.19, 28.82], [0.62, 9.03, 28.82], [2.99, 13.83, 28.82], [4.78, 2.38, 3.92], [3.59, 4.81, 3.92], [2.4, 1.19, 3.92], [-0.04, 6.0, 3.92], [1.18, 3.6, 3.96], [5.36, 4.19, 5.84], [0.56, 1.78, 5.84], [2.97, 2.98, 5.84], [4.16, 6.59, 5.84], [1.76, 5.4, 5.85], [4.76, 2.38, 7.75], [-0.06, 5.97, 7.75], [2.35, 1.19, 7.75], [3.54, 4.78, 7.74], [1.14, 3.58, 7.75], [4.13, 6.56, 9.65], [1.73, 5.37, 9.66], [0.52, 1.76, 9.65], [5.32, 4.18, 9.66], [2.91, 2.98, 9.65], [4.68, 2.38, 11.53], [-0.11, 5.99, 11.52], [2.33, 7.15, 11.58], [3.5, 4.76, 11.6], [1.12, 3.55, 11.57], [2.83, 2.9, 13.64], [-0.73, 4.16, 13.38], [0.45, 1.77, 13.37], [4.1, 6.53, 13.74], [1.65, 5.35, 13.46], [4.86, 2.47, 15.44], [1.78, 7.08, 15.44], [0.2, 4.85, 15.62], [-0.43, 6.67, 17.39], [0.73, 3.06, 17.43], [4.31, 4.24, 17.52], [3.16, 7.84, 17.46], [1.97, 5.43, 17.48], [2.51, 3.62, 19.36], [0.1, 4.84, 19.35], [3.72, 6.05, 19.36], [-1.09, 2.44, 19.37], [1.29, 7.26, 19.35], [4.29, 4.23, 21.26], [3.1, 7.84, 21.26], [0.68, 3.04, 21.27], [1.89, 5.44, 21.26], [-0.52, 6.64, 21.26], [-1.14, 2.42, 23.17], [2.47, 3.62, 23.16], [0.07, 4.83, 23.17], [1.27, 7.24, 23.17], [3.68, 6.02, 23.16], [-0.56, 6.62, 25.07], [3.06, 7.82, 25.07], [4.26, 4.22, 25.07], [0.64, 3.02, 25.07], [1.85, 5.43, 25.07], [2.43, 3.61, 26.95], [3.64, 6.01, 26.99], [0.02, 4.82, 26.99], [1.22, 7.21, 26.99], [-1.17, 8.4, 26.99], [4.78, 8.39, 3.92], [3.59, 10.82, 3.92], [2.39, 7.2, 3.92], [-0.03, 12.02, 3.92], [1.18, 9.61, 3.96], [5.36, 10.2, 5.84], [0.56, 7.79, 5.84], [2.97, 8.99, 5.84], [4.17, 12.6, 5.84], [1.76, 11.41, 5.84], [4.75, 8.38, 7.75], [-0.06, 11.99, 7.74], [2.34, 7.19, 7.75], [3.53, 10.79, 7.74], [1.14, 9.6, 7.75], [4.12, 12.58, 9.64], [1.71, 11.38, 9.66], [0.52, 7.78, 9.66], [5.33, 10.18, 9.65], [2.92, 8.98, 9.65], [4.7, 8.36, 11.54], [-0.12, 11.98, 11.6], [2.29, 13.16, 11.55], [3.5, 10.77, 11.56], [1.12, 9.57, 11.56], [2.91, 8.93, 13.38], [-0.73, 10.13, 13.39], [0.46, 7.79, 13.4], [4.13, 12.6, 13.34], [1.72, 11.38, 13.56], [4.89, 8.46, 15.48], [1.4, 13.3, 15.6], [3.72, 12.04, 15.67], [0.06, 10.98, 15.61], [2.48, 9.68, 15.68], [-0.5, 12.69, 17.44], [0.69, 9.04, 17.41], [4.34, 10.24, 17.45], [3.13, 13.9, 17.43], [1.89, 11.48, 17.48], [2.5, 9.64, 19.35], [0.12, 10.86, 19.37], [3.72, 12.06, 19.35], [-1.08, 8.42, 19.36], [1.3, 13.27, 19.36], [4.29, 10.26, 21.25], [3.08, 13.84, 21.26], [0.69, 9.04, 21.26], [1.9, 11.44, 21.25], [-0.51, 12.64, 21.27], [-1.14, 8.43, 23.16], [2.47, 9.63, 23.17], [0.08, 10.83, 23.17], [1.27, 13.24, 23.17], [3.67, 12.03, 23.17], [-0.55, 12.63, 25.07], [3.05, 13.82, 25.07], [4.26, 10.23, 25.08], [0.64, 9.02, 25.07], [1.85, 11.44, 25.07], [2.43, 9.62, 26.95], [3.64, 12.02, 26.99], [0.02, 10.83, 26.99], [1.22, 13.22, 26.99], [-1.17, 14.41, 26.99], [3.29, 4.71, 15.31]], "top_of_the_easiest_route_A": [[1.2, 3.61, 0.05], [4.21, 0.6, 1.85], [1.78, 5.39, 2.1], [0.62, 1.82, 2.1], [5.42, 4.19, 2.1], [2.99, 3.03, 2.1], [1.83, 5.38, 28.81], [4.2, 4.18, 28.82], [0.62, 3.02, 28.82], [2.99, 7.82, 28.82], [1.2, 9.62, 0.05], [4.21, 6.61, 1.85], [1.78, 11.4, 2.1], [0.62, 7.83, 2.1], [5.42, 10.2, 2.1], [2.99, 9.04, 2.1], [1.83, 11.4, 28.81], [4.2, 10.19, 28.82], [0.62, 9.03, 28.82], [2.99, 13.83, 28.82], [4.79, 2.38, 3.92], [3.6, 4.81, 3.92], [2.4, 1.18, 3.92], [-0.03, 6.0, 3.92], [1.19, 3.59, 3.96], [5.37, 4.18, 5.84], [0.57, 1.77, 5.84], [2.98, 2.98, 5.84], [4.18, 6.58, 5.84], [1.78, 5.39, 5.84], [4.77, 2.37, 7.74], [-0.04, 5.97, 7.74], [2.37, 1.17, 7.74], [3.55, 4.78, 7.75], [1.16, 3.57, 7.74], [4.15, 6.56, 9.64], [1.75, 5.35, 9.65], [0.56, 1.76, 9.65], [5.36, 4.15, 9.66], [2.94, 2.96, 9.65], [4.72, 2.31, 11.54], [-0.07, 5.95, 11.55], [2.32, 7.14, 11.56], [3.54, 4.74, 11.56], [1.15, 3.56, 11.57], [2.99, 2.82, 13.41], [-0.7, 4.17, 13.38], [0.51, 1.79, 13.35], [4.17, 6.58, 13.34], [1.74, 5.33, 13.61], [4.91, 2.47, 15.48], [3.65, 6.01, 15.66], [2.46, 3.69, 15.66], [-0.55, 6.66, 17.41], [0.66, 3.06, 17.41], [4.29, 4.24, 17.47], [3.1, 7.89, 17.44], [1.85, 5.46, 17.47], [2.46, 3.65, 19.35], [0.06, 4.86, 19.35], [3.7, 6.08, 19.36], [-1.12, 2.46, 19.35], [1.26, 7.27, 19.35], [4.27, 4.25, 21.25], [3.05, 7.84, 21.26], [0.66, 3.05, 21.26], [1.87, 5.44, 21.25], [-0.54, 6.65, 21.26], [-1.17, 2.43, 23.17], [2.45, 3.63, 23.17], [0.05, 4.84, 23.17], [1.25, 7.24, 23.17], [3.65, 6.03, 23.17], [-0.57, 6.63, 25.07], [3.04, 7.82, 25.08], [4.25, 4.22, 25.08], [0.62, 3.02, 25.08], [1.83, 5.43, 25.07], [2.42, 3.61, 26.95], [3.64, 6.02, 26.99], [0.01, 4.83, 26.99], [1.21, 7.21, 26.99], [-1.18, 8.4, 26.99], [4.79, 8.39, 3.92], [3.6, 10.82, 3.92], [2.4, 7.19, 3.92], [-0.03, 12.01, 3.92], [1.19, 9.6, 3.96], [5.38, 10.19, 5.84], [0.57, 7.78, 5.84], [2.99, 8.99, 5.84], [4.18, 12.59, 5.84], [1.78, 11.4, 5.84], [4.78, 8.37, 7.75], [-0.05, 11.97, 7.75], [2.37, 7.19, 7.75], [3.56, 10.77, 7.74], [1.15, 9.58, 7.74], [4.15, 12.56, 9.65], [1.75, 11.37, 9.65], [0.55, 7.76, 9.64], [5.35, 10.18, 9.65], [2.94, 8.98, 9.65], [4.73, 8.36, 11.51], [-0.04, 11.96, 11.55], [2.36, 13.14, 11.58], [3.52, 10.79, 11.58], [1.12, 9.55, 11.57], [2.92, 8.91, 13.38], [-0.7, 10.13, 13.38], [1.33, 7.29, 15.62], [6.43, 13.7, 13.37], [1.71, 11.37, 13.54], [4.88, 8.46, 15.44], [1.46, 13.23, 15.57], [4.0, 12.26, 14.47], [0.11, 10.9, 15.64], [2.57, 9.84, 15.64], [-0.5, 12.7, 17.43], [0.69, 9.08, 17.44], [4.3, 10.3, 17.45], [3.11, 13.87, 17.44], [1.92, 11.52, 17.48], [2.46, 9.65, 19.37], [0.07, 10.87, 19.35], [3.69, 12.07, 19.36], [-1.13, 8.48, 19.38], [1.28, 13.27, 19.38], [4.26, 10.25, 21.26], [3.07, 13.86, 21.27], [0.66, 9.06, 21.27], [1.86, 11.46, 21.26], [-0.55, 12.67, 21.26], [-1.16, 8.44, 23.16], [2.45, 9.65, 23.17], [0.05, 10.85, 23.17], [1.24, 13.26, 23.17], [3.65, 12.04, 23.17], [-0.57, 12.64, 25.07], [3.04, 13.83, 25.07], [4.24, 10.24, 25.07], [0.63, 9.03, 25.08], [1.83, 11.45, 25.07], [2.42, 9.62, 26.95], [3.64, 12.03, 26.99], [0.01, 10.84, 26.99], [1.21, 13.22, 26.99], [-1.18, 14.42, 26.99], [0.0, 4.97, 15.57]]}, "notes_on_the_results": {"doubts": ["For Ti as an interstitial, or on a site beside an interstitial Rh atom, at the boundary: its highest hop along [310] moves 4 atoms at once, by 6.5 Å in all, in a cell only 8.5 Å wide, so its barrier may depend on that width.", "For Ti as an interstitial, or on a site beside an interstitial Rh atom, at the boundary: its highest hop along [-130] moves 4 atoms at once, by 6.5 Å in all, in a cell only 8.5 Å wide, so its barrier may depend on that width."]}, "run_times": ["search for forms and paths on the learned potential PET-MAD, 28 runs (107 to 151 atoms): 2 to 2,741 s each on 8 vCPUs (AMD EPYC, Intel Xeon).", "search for forms and paths on the learned potential PET-MAD, 2 runs (149 to 151 atoms): 5,217 to 5,632 s each on 16 vCPUs (Intel Xeon).", "force constants on the learned potential PET-MAD, from which DFT's optimiser starts, 38 runs (149 to 151 atoms): 84 to 325 s each on 8 vCPUs (AMD EPYC, Intel Xeon).", "r²SCAN relaxations of forms, paths and saddles in the DFT code, 47 runs (149 to 151 atoms): 13 to 216 s each on one H100.", "r²SCAN single point, with a search for lower electronic states, in the DFT code, 32 runs (107 to 151 atoms): 35 to 86 s each on one H100.", "PBEsol stresses of the perfect crystal, for its lattice, in the DFT code (1 atoms): 6 s on 16 vCPUs (AMD EPYC).", "PBEsol single point, with a search for lower electronic states, in the DFT code, 11 runs (149 to 151 atoms): 30 to 46 s each on one H100.", "RPBE stresses of the perfect crystal, for its lattice, in the DFT code (1 atoms): 5 s on 16 vCPUs (AMD EPYC).", "RPBE single point, with a search for lower electronic states, in the DFT code, 11 runs (149 to 151 atoms): 28 to 35 s each on one H100.", "r²SCAN single point, with a search for lower electronic states, in the DFT code, 2 runs (108 to 150 atoms): 39 to 83 s each on one H200.", "PBEsol single point, with a search for lower electronic states, in the DFT code (150 atoms): 30 s on one H200.", "RPBE single point, with a search for lower electronic states, in the DFT code (150 atoms): 29 s on one H200.", "r²SCAN relaxations of forms, paths and saddles in the DFT code, 8 runs (107 to 108 atoms): 239 to 1,848 s each on 8 vCPUs (AMD EPYC, Intel Xeon).", "PBEsol single point, with a search for lower electronic states, in the DFT code, 5 runs (107 to 108 atoms): 139 to 743 s each on 8 vCPUs (AMD EPYC, Intel Xeon).", "RPBE single point, with a search for lower electronic states, in the DFT code, 5 runs (107 to 108 atoms): 259 to 891 s each on 8 vCPUs (AMD EPYC, Intel Xeon)."]}